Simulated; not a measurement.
{"formula": "CsEuVS4", "space_group": "P2_1/m", "property": "Bader charges", "method": {"name": "r²SCAN+rVV10, with Bader's analysis of the density", "program": "our DFT code", "known_error": "In our tests on over 100 crystals, our DFT code's and VASP's mean charges of an element differed by 0.01 e in the median, and by about 0.3 e at most, in perchlorates, where our DFT code's match a calculation with all the electrons."}, "notes": ["A Bader charge is not an oxidation state: in a salt it's usually smaller, and in an alloy it also counts how the atoms share the space.", "Our own script averages the atoms' charges, and gives any maximum of the density on a bond between two like atoms of a non-metal or metalloid to those atoms.", "The remaining notes are on the crystal's structure and ground state.", "r²SCAN can make the volume of a compound of divalent Eu 5% too small.", "r²SCAN puts europium's filled 4f states too high, so the real gap may be much wider than r²SCAN's.", "r²SCAN+rVV10 can choose the wrong magnetic order, or give one to a crystal that really has none."], "caution": "The crystal's structure or ground state is in some doubt; see the notes after the results.", "structure": {"cell": {"a": 6.5, "b": 6.682, "c": 9.459, "beta": 109.22}, "sites": [["Cs", "2e", 0.214, 0.25, 0.4315], ["Eu", "2e", 0.2705, 0.25, 0.9589], ["V", "2e", 0.6981, 0.25, 0.8253], ["S", "2e", 0.8934, 0.25, 0.0571], ["S", "2e", 0.8987, 0.25, 0.6847], ["S", "4f", 0.5174, 0.0045, 0.2163]], "relaxed_in": "r²SCAN+rVV10", "starting_structure": "a guess, made by putting other elements into another crystal's structure, and relaxing or resizing it with learned potentials"}, "values": {"mean_charges_e": {"Cs": 0.83, "Eu": 1.6, "V": 1.58, "S": -1.0}, "mean_basin_volumes_Å3": {"Cs": 38.0, "Eu": 19.3, "V": 9.5, "S": 31.8}}, "ground_state": {"method": "r²SCAN+rVV10", "program": "our DFT code", "energy_above_hull_meV_per_atom": 0, "magnetic_order": "ferromagnetic", "kind_of_order_is_decided_in_this_method": false}, "notes_on_the_results": {"notes": ["The remaining notes are on the crystal's structure and ground state.", "Learned potentials relaxed some other structures of this formula and put them higher, and DFT didn't calculate them, so one may still be lower.", "The magnetic order is undecided, since the lowest states are too close to rank with confidence."]}, "run_times": {"this_property": ["Our DFT code, r²SCAN+rVV10 single point with Bader charges (14 atoms, 120 k-points, spin-polarised): 1.9 min on 16 vCPUs (Intel Xeon)."]}}